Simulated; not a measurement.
{"series": "Paramagnetic pairs with Ga on a site of Hf in Hf₀.₅Zr₀.₅O₂ in hafnia's polar orthorhombic form, with Hf and Zr in alternate (001) planes, at the charge -1", "what_changes": "its partner (a small v is a vacancy)", "about": "These values are gathered from the members' own records, and the series may have further members that aren't given here. A pair of members is compared in the methods that have both. The methods disagree on it if two put it in opposite orders, each by more than any stated margin, and it's otherwise too close to tell if one is within that margin. Signs are counted likewise. A percentage is null where the mean size is within the margin. Agreement between methods doesn't show that they're right.", "quantities": [{"quantity": "the principal hyperfine coupling of ¹⁷⁷Hf, for the shell and along the axis where it's largest in HSE06, in MHz", "methods_and_checks": ["These are calculated by DFT in VASP, in HSE06, a dielectric-dependent PBE0, r²SCAN and PBEsol, all at HSE06's static structure, with no spin–orbit coupling. Even in the hybrids, a small isotropic part can be off by tens of per cent or more for that reason, as each record's tests on radicals show. Each cell has one k-point. For the same spin density a coupling goes as 1/S. Against measured couplings, HSE06's median error in size was 7% for nuclei other than transition-metal guests' own, which passed our check, and 39% for those, which missed it: d³ and d⁵ ions were too small, and the d⁷ and d⁸ ions of Co, Ni and Cu too large."], "members": [{"member": "Al_Hf, S = 1/2", "note": "a small coupling of Zr is rough; never the lowest charge", "HSE06": -7.84, "DD-PBE0": -7.93, "r²SCAN": -9.59, "PBEsol": -9.51}, {"member": "Al_Zr, S = 1/2", "note": "a small coupling of Zr is rough; never the lowest charge", "HSE06": -1.81, "DD-PBE0": -1.63, "r²SCAN": -1.54, "PBEsol": -1.25}, {"member": "F_O, S = 1/2", "note": "on site 2 of O's 4 kinds (2 Hf and 1 Zr at a mean 2.11 Å in the crystal); a small coupling of Zr is rough; never the lowest charge", "HSE06": 7.09, "DD-PBE0": 7.32, "r²SCAN": 6.39, "PBEsol": 7.33}, {"member": "Ga_Hf, S = 1/2", "note": "a small coupling of Zr is rough; never the lowest charge", "HSE06": -7.92, "DD-PBE0": -8.02, "r²SCAN": -9.75, "PBEsol": -9.67}, {"member": "H_i, S = 1/2", "note": "a small coupling of Zr is rough; never the lowest charge", "HSE06": 3.69, "DD-PBE0": 3.87, "r²SCAN": 3.35, "PBEsol": 4.1}, {"member": "La_Hf, S = 1/2", "note": "a small coupling of Zr is rough; never the lowest charge", "HSE06": -12.6, "DD-PBE0": -12.2, "r²SCAN": -13.0, "PBEsol": -11.4}, {"member": "La_Zr, S = 1/2", "note": "a small coupling of Zr is rough; never the lowest charge", "HSE06": -6.88, "DD-PBE0": -6.69, "r²SCAN": -8.64, "PBEsol": -7.69}, {"member": "N_O, S = 1/2", "note": "on site 2 of O's 4 kinds (2 Hf and 1 Zr at a mean 2.11 Å in the crystal); a small coupling of Zr is rough; never the lowest charge", "HSE06": -21.5, "DD-PBE0": -20.8, "r²SCAN": -23.3, "PBEsol": -17.9}, {"member": "Sc_Hf, S = 1/2", "note": "a small coupling of Zr is rough; never the lowest charge", "HSE06": 5.41, "DD-PBE0": 5.8, "r²SCAN": 6.29, "PBEsol": 6.28}, {"member": "Ta_Hf, S = 1/2", "note": "a small coupling of Zr is rough; the PAW file's error in its metal's a is large", "HSE06": 3.26, "DD-PBE0": 3.36, "r²SCAN": 3.22, "PBEsol": 3.97}, {"member": "W_Hf, S = 1", "note": "a small coupling of Zr is rough; the PAW file's error in its metal's a is large", "HSE06": 4.92, "DD-PBE0": 5.01, "r²SCAN": 4.65, "PBEsol": 5.32}, {"member": "Y_Hf, S = 1/2", "note": "a small coupling of Zr is rough; perhaps not the lowest state", "HSE06": -9.02, "DD-PBE0": -9.17, "r²SCAN": -10.9, "PBEsol": -10.3}, {"member": "Y_Zr, S = 1/2", "note": "a small coupling of Zr is rough; never the lowest charge", "HSE06": -16.3, "DD-PBE0": -15.9, "r²SCAN": -16.1, "PBEsol": -13.5}], "agreement": {"margin": 1.0, "all methods": {"on_each_member's_sign": {"agree": 13, "disagree": 0}, "on_each_pair's_order": {"agree": 71, "disagree": 0, "too_close_to_tell": 7}}, "DD-PBE0 against HSE06": {"on_each_member's_sign": {"agree": 13, "disagree": 0}, "on_each_pair's_order": {"agree": 74, "disagree": 0, "too_close_to_tell": 4}, "mean_difference": 0.194, "mean_absolute_difference_as_percent_of_the_mean_size": 3.0, "mean_absolute_difference_in_changes_between_members_as_percent_of_their_mean_size": 2.6}, "r²SCAN against HSE06": {"on_each_member's_sign": {"agree": 13, "disagree": 0}, "on_each_pair's_order": {"agree": 73, "disagree": 0, "too_close_to_tell": 5}, "mean_difference": -0.725, "mean_absolute_difference_as_percent_of_the_mean_size": 11.2, "mean_absolute_difference_in_changes_between_members_as_percent_of_their_mean_size": 10.4}, "PBEsol against HSE06": {"on_each_member's_sign": {"agree": 13, "disagree": 0}, "on_each_pair's_order": {"agree": 72, "disagree": 0, "too_close_to_tell": 6}, "mean_difference": 0.406, "mean_absolute_difference_as_percent_of_the_mean_size": 15.1, "mean_absolute_difference_in_changes_between_members_as_percent_of_their_mean_size": 16.9}}}, {"quantity": "the principal hyperfine coupling of ¹⁷O, for the shell and along the axis where it's largest in HSE06, in MHz", "methods_and_checks": ["These are calculated by DFT in VASP, in HSE06, a dielectric-dependent PBE0, r²SCAN and PBEsol, all at HSE06's static structure, with no spin–orbit coupling. Even in the hybrids, a small isotropic part can be off by tens of per cent or more for that reason, as each record's tests on radicals show. Each cell has one k-point. For the same spin density a coupling goes as 1/S. Against measured couplings, HSE06's median error in size was 7% for nuclei other than transition-metal guests' own, which passed our check, and 39% for those, which missed it: d³ and d⁵ ions were too small, and the d⁷ and d⁸ ions of Co, Ni and Cu too large."], "members": [{"member": "Al_Hf, S = 1/2", "note": "a small coupling of Zr is rough; never the lowest charge", "HSE06": -274.0, "DD-PBE0": -264.0, "r²SCAN": -303.0, "PBEsol": -213.0}, {"member": "Al_Zr, S = 1/2", "note": "a small coupling of Zr is rough; never the lowest charge", "HSE06": -311.0, "DD-PBE0": -303.0, "r²SCAN": -347.0, "PBEsol": -233.0}, {"member": "F_O, S = 1/2", "note": "on site 2 of O's 4 kinds (2 Hf and 1 Zr at a mean 2.11 Å in the crystal); a small coupling of Zr is rough; never the lowest charge", "HSE06": -137.0, "DD-PBE0": -136.0, "r²SCAN": -132.0, "PBEsol": -123.0}, {"member": "Ga_Hf, S = 1/2", "note": "a small coupling of Zr is rough; never the lowest charge", "HSE06": -267.0, "DD-PBE0": -257.0, "r²SCAN": -292.0, "PBEsol": -203.0}, {"member": "H_i, S = 1/2", "note": "a small coupling of Zr is rough; never the lowest charge", "HSE06": -105.0, "DD-PBE0": -102.0, "r²SCAN": -104.0, "PBEsol": -85.2}, {"member": "La_Hf, S = 1/2", "note": "a small coupling of Zr is rough; never the lowest charge", "HSE06": -250.0, "DD-PBE0": -242.0, "r²SCAN": -263.0, "PBEsol": -199.0}, {"member": "La_Zr, S = 1/2", "note": "a small coupling of Zr is rough; never the lowest charge", "HSE06": -236.0, "DD-PBE0": -228.0, "r²SCAN": -248.0, "PBEsol": -184.0}, {"member": "N_O, S = 1/2", "note": "on site 2 of O's 4 kinds (2 Hf and 1 Zr at a mean 2.11 Å in the crystal); a small coupling of Zr is rough; never the lowest charge", "HSE06": -30.5, "DD-PBE0": -30.5, "r²SCAN": -34.9, "PBEsol": -32.7}, {"member": "Sc_Hf, S = 1/2", "note": "a small coupling of Zr is rough; never the lowest charge", "HSE06": -298.0, "DD-PBE0": -287.0, "r²SCAN": -319.0, "PBEsol": -206.0}, {"member": "Ta_Hf, S = 1/2", "note": "a small coupling of Zr is rough; the PAW file's error in its metal's a is large", "HSE06": 8.46, "DD-PBE0": 8.15, "r²SCAN": 3.82, "PBEsol": 7.45}, {"member": "W_Hf, S = 1", "note": "a small coupling of Zr is rough; the PAW file's error in its metal's a is large", "HSE06": 7.22, "DD-PBE0": 7.04, "r²SCAN": 2.13, "PBEsol": 7.28}, {"member": "Y_Hf, S = 1/2", "note": "a small coupling of Zr is rough; perhaps not the lowest state", "HSE06": -261.0, "DD-PBE0": -249.0, "r²SCAN": -275.0, "PBEsol": -189.0}, {"member": "Y_Zr, S = 1/2", "note": "a small coupling of Zr is rough; never the lowest charge", "HSE06": -295.0, "DD-PBE0": -283.0, "r²SCAN": -312.0, "PBEsol": -202.0}], "agreement": {"margin": 1.0, "all methods": {"on_each_member's_sign": {"agree": 13, "disagree": 0}, "on_each_pair's_order": {"agree": 73, "disagree": 3, "too_close_to_tell": 2}}, "DD-PBE0 against HSE06": {"on_each_member's_sign": {"agree": 13, "disagree": 0}, "on_each_pair's_order": {"agree": 78, "disagree": 0}, "mean_difference": 6.35, "mean_absolute_difference_as_percent_of_the_mean_size": 3.4, "mean_absolute_difference_in_changes_between_members_as_percent_of_their_mean_size": 4.2}, "r²SCAN against HSE06": {"on_each_member's_sign": {"agree": 13, "disagree": 0}, "on_each_pair's_order": {"agree": 78, "disagree": 0}, "mean_difference": -13.5, "mean_absolute_difference_as_percent_of_the_mean_size": 7.5, "mean_absolute_difference_in_changes_between_members_as_percent_of_their_mean_size": 10.5}, "PBEsol against HSE06": {"on_each_member's_sign": {"agree": 13, "disagree": 0}, "on_each_pair's_order": {"agree": 73, "disagree": 3, "too_close_to_tell": 2}, "mean_difference": 45.7, "mean_absolute_difference_as_percent_of_the_mean_size": 24.2, "mean_absolute_difference_in_changes_between_members_as_percent_of_their_mean_size": 30.6}}}, {"quantity": "the principal hyperfine coupling of ⁹¹Zr, for the shell and along the axis where it's largest in HSE06, in MHz", "methods_and_checks": ["These are calculated by DFT in VASP, in HSE06, a dielectric-dependent PBE0, r²SCAN and PBEsol, all at HSE06's static structure, with no spin–orbit coupling. Even in the hybrids, a small isotropic part can be off by tens of per cent or more for that reason, as each record's tests on radicals show. Each cell has one k-point. For the same spin density a coupling goes as 1/S. Against measured couplings, HSE06's median error in size was 7% for nuclei other than transition-metal guests' own, which passed our check, and 39% for those, which missed it: d³ and d⁵ ions were too small, and the d⁷ and d⁸ ions of Co, Ni and Cu too large."], "members": [{"member": "Al_Hf, S = 1/2", "note": "a small coupling of Zr is rough; never the lowest charge", "HSE06": 7.28, "DD-PBE0": 7.07, "r²SCAN": 6.54, "PBEsol": 5.26}, {"member": "Al_Zr, S = 1/2", "note": "a small coupling of Zr is rough; never the lowest charge", "HSE06": 7.41, "DD-PBE0": 7.06, "r²SCAN": 7.68, "PBEsol": 6.76}, {"member": "F_O, S = 1/2", "note": "on site 2 of O's 4 kinds (2 Hf and 1 Zr at a mean 2.11 Å in the crystal); a small coupling of Zr is rough; never the lowest charge", "HSE06": -4.4, "DD-PBE0": -4.13, "r²SCAN": -3.99, "PBEsol": -5.14}, {"member": "Ga_Hf, S = 1/2", "note": "a small coupling of Zr is rough; never the lowest charge", "HSE06": 7.9, "DD-PBE0": 6.72, "r²SCAN": 6.3, "PBEsol": 4.96}, {"member": "H_i, S = 1/2", "note": "a small coupling of Zr is rough; never the lowest charge", "HSE06": -3.68, "DD-PBE0": -3.79, "r²SCAN": -3.7, "PBEsol": -5.22}, {"member": "La_Hf, S = 1/2", "note": "a small coupling of Zr is rough; never the lowest charge", "HSE06": 15.0, "DD-PBE0": 13.9, "r²SCAN": 13.1, "PBEsol": 11.0}, {"member": "La_Zr, S = 1/2", "note": "a small coupling of Zr is rough; never the lowest charge", "HSE06": 15.3, "DD-PBE0": 13.6, "r²SCAN": 12.4, "PBEsol": 10.1}, {"member": "N_O, S = 1/2", "note": "on site 2 of O's 4 kinds (2 Hf and 1 Zr at a mean 2.11 Å in the crystal); a small coupling of Zr is rough; never the lowest charge", "HSE06": 11.2, "DD-PBE0": 10.5, "r²SCAN": 11.9, "PBEsol": 8.44}, {"member": "Sc_Hf, S = 1/2", "note": "a small coupling of Zr is rough; never the lowest charge", "HSE06": 7.18, "DD-PBE0": 6.21, "r²SCAN": 5.94, "PBEsol": 4.76}, {"member": "Ta_Hf, S = 1/2", "note": "a small coupling of Zr is rough; the PAW file's error in its metal's a is large", "HSE06": -8.98, "DD-PBE0": -7.96, "r²SCAN": -6.79, "PBEsol": -7.48}, {"member": "W_Hf, S = 1", "note": "a small coupling of Zr is rough; the PAW file's error in its metal's a is large", "HSE06": -7.49, "DD-PBE0": -7.46, "r²SCAN": -6.42, "PBEsol": -7.65}, {"member": "Y_Hf, S = 1/2", "note": "a small coupling of Zr is rough; perhaps not the lowest state", "HSE06": 6.88, "DD-PBE0": 6.3, "r²SCAN": 5.9, "PBEsol": 5.44}, {"member": "Y_Zr, S = 1/2", "note": "a small coupling of Zr is rough; never the lowest charge", "HSE06": 2.34, "DD-PBE0": 2.15, "r²SCAN": 2.13, "PBEsol": 2.37}], "agreement": {"margin": 1.0, "all methods": {"on_each_member's_sign": {"agree": 13, "disagree": 0}, "on_each_pair's_order": {"agree": 64, "disagree": 0, "too_close_to_tell": 14}}, "DD-PBE0 against HSE06": {"on_each_member's_sign": {"agree": 13, "disagree": 0}, "on_each_pair's_order": {"agree": 65, "disagree": 0, "too_close_to_tell": 13}, "mean_difference": -0.444, "mean_absolute_difference_as_percent_of_the_mean_size": 8.0, "mean_absolute_difference_in_changes_between_members_as_percent_of_their_mean_size": 8.8}, "r²SCAN against HSE06": {"on_each_member's_sign": {"agree": 13, "disagree": 0}, "on_each_pair's_order": {"agree": 64, "disagree": 0, "too_close_to_tell": 14}, "mean_difference": -0.381, "mean_absolute_difference_as_percent_of_the_mean_size": 13.5, "mean_absolute_difference_in_changes_between_members_as_percent_of_their_mean_size": 17.2}, "PBEsol against HSE06": {"on_each_member's_sign": {"agree": 13, "disagree": 0}, "on_each_pair's_order": {"agree": 65, "disagree": 0, "too_close_to_tell": 13}, "mean_difference": -1.72, "mean_absolute_difference_as_percent_of_the_mean_size": 24.2, "mean_absolute_difference_in_changes_between_members_as_percent_of_their_mean_size": 22.3}}}]}